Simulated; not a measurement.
{"title": "Diffusion of Na through TaSi₂, as an interstitial", "series": ["Guests in TaSi₂, between the sites", "Na in silicides, between the sites"], "method": "Plane-wave PAW DFT in our DFT code, in a neutral periodic cell of the ideal crystal, of fixed size, at 0 K, with no zero-point energy or spin–orbit coupling. The learned potential PET-OMat-S 1.0 proposed starting structures, and gives none of the values. r²SCAN relaxed them with quicker settings: a 2×2×2 k-mesh, a smearing of 0.2 eV, coarser grids, larger cores for a host's late metals, and plane waves that fade out around 390 eV. r²SCAN's energies are single points at those structures, on a 5×5×5 mesh (interpolated from a coarser one) with that cutoff at 390 eV and a search for lower electronic and magnetic states, and are extrapolated from a smearing of 0.1 eV to none. PBEsol, RPBE and optB86b-vdW gave single points on the coarse mesh, with spin only where r²SCAN has moments and with those structures stretched to each one's own lattice, and take r²SCAN's correction for the mesh. Tantalum has 13 valence electrons.", "search": "The potential found 21 forms and tried 136 paths between them. r²SCAN then made 37 relaxations, screened the saddles that could matter by single points, and made 30 climbing-image elastic bands, from bent starts. No saddle's vibrations were calculated. The search lets the guest push out a host atom that stays near, but adds no other defect to the ideal crystal. This is diffusion through the perfect lattice, while in a real film grain boundaries are often much faster.", "definitions": "The migration barrier is the highest saddle of the lowest path found on which the guest can travel without end, over the defect's lowest form. The highest saddle over the guest's own element is the solution energy plus the barrier. The guest comes from body-centred cubic Na. A relaxation volume is by how much the defect would swell the crystal at a fixed shape (which the bulk modulus also assumes), and directions are on the conventional cell's three axes.", "known_errors": "Interstitials' barriers in compounds haven't been checked against measurements. In tests, a final mesh 1.6 times as dense moved 9 barriers by 0.01 eV on average (0.4% of their size, and 0.03 eV at most), and 21 vacancies' formation energies by 0.03 eV on average (1.4% of their size, and 0.13 eV at most). Cells of twice the size moved 14 barriers by 0.09 eV on average (3.0% of their size, and 0.39 eV at most), and 12 vacancies' formation energies by 0.07 eV on average (2.3% of their size, and 0.29 eV at most). VASP in our DFT code's place moved 7 barriers by 0.01 eV on average (0.3% of their size, and 0.02 eV at most), and 4 vacancies' formation energies by 0.01 eV on average (0.3% of their size, and 0.02 eV at most). The search can miss a lower path or form. Of 53 routes that a test searched again, twice as hard and with other potentials, 4 ended with a saddle or a resting form over 0.1 eV lower, and 2 with one that much higher, by up to 23% of the barrier. ", "host": {"name": "TaSi₂", "structure": "CrSi₂ type", "space_group": "P6_222 (180)", "r²SCAN lattice constants, Å": [4.777, 4.777, 6.556], "r²SCAN bulk modulus, GPa": 196, "supercell": "162 sites, at least 13.11 Å from their images", "formation energy, eV per atom": {"r²SCAN": -0.46, "PBEsol": -0.58, "RPBE": -0.44, "optB86b-vdW": -0.45}, "r²SCAN mean Bader charges, e": {"Ta": 0.94, "Si": -0.47}, "r²SCAN chemical potentials, in eV from the pure elements'": {"Ta-rich": {"Ta": 0.0, "Si": -0.69}, "Si-rich": {"Ta": -1.38, "Si": 0.0}}}, "values": {"migration barrier, eV": {"r²SCAN": 0.78, "PBEsol": 0.73, "RPBE": 0.66, "optB86b-vdW": 0.72}, "solution energy, eV": {"r²SCAN": 6.74, "PBEsol": 6.91, "RPBE": 6.73, "optB86b-vdW": 6.51}, "highest saddle over the guest's own element, eV": {"r²SCAN": 7.53, "PBEsol": 7.64, "RPBE": 7.39, "optB86b-vdW": 7.23}, "directions": "That barrier is for travel along [0 0 1] or any equivalent.", "migration barrier in all three dimensions, eV": {"r²SCAN": 1.55, "PBEsol": 1.28, "RPBE": 1.37, "optB86b-vdW": 1.35}, "agreement": "r²SCAN, PBEsol, RPBE and optB86b-vdW put the migration barrier from 0.66 to 0.78 eV, a spread of 15% of r²SCAN's value."}, "rates": {"about": "Each is log₁₀ of a rate in s⁻¹, as ν exp(−E/kT) with that functional's energy. ν is 4.9 THz, the frequency in a sine-shaped well of the limiting hop's r²SCAN height, length and mass. That leaves out the entropy and the number of equivalent hops, which can add two or more decades, and an error of 0.1 eV is 0.75 decades at 400 °C.", "one interstitial's passages over the highest saddle": {"100 °C": {"r²SCAN": 2.1, "PBEsol": 2.9, "RPBE": 3.8, "optB86b-vdW": 3.0}, "400 °C": {"r²SCAN": 6.8, "PBEsol": 7.3, "RPBE": 7.8, "optB86b-vdW": 7.3}, "800 °C": {"r²SCAN": 9.0, "PBEsol": 9.3, "RPBE": 9.6, "optB86b-vdW": 9.3}}}, "the lowest form, in r²SCAN": {"form": "The guest is on a site of Si, 0.52 Å from its centre. An atom of Si (2.3 Å from the guest) lies off the sites, 2.19 Å from an atom of Si.", "guest's nearest atoms' distances, Å": {"Si": [2.31, 2.6, 2.61, 2.65, 2.82], "Ta": [2.54, 2.59, 2.83]}, "guest's moment, μB": 0.0, "relaxation volume, Å³": 23.9, "atoms around the guest (x y z from it, Å)": "Si 1.59 -0.98 -1.36; Ta 0.40 1.32 2.13; Ta -2.22 1.32 -0.24; Si 0.44 -1.59 2.01; Si -2.12 -1.50 -0.28; Si 0.28 2.63 -0.19; Si -2.05 -0.16 1.94; Ta -0.85 -0.94 -2.53; Ta 0.35 -2.98 -0.24; Ta 2.81 1.21 -0.22; Si -0.83 1.90 -2.39; Si 1.73 0.81 -2.63; Si 2.62 -0.15 2.00; Si 3.18 -1.45 0.08"}, "the highest saddle, in r²SCAN": {"on a hop in which": "an atom of Si moves 1.44 Å and an atom of Si moves 1.29 Å", "guest's nearest atoms' distances, Å": {"Si": [2.6, 2.65, 2.7, 2.72, 2.8, 2.84, 3.07, 3.14, 3.23], "Ta": [2.72, 2.78, 2.82, 2.84, 2.92]}, "guest's Bader charge, e": 0.72, "guest's Bader volume, Å³": 6.2, "guest's moment, μB": 0.0, "relaxation volume, Å³": 25.2, "atoms around the guest (x y z from it, Å)": "Si 0.02 1.39 -2.20; Si 1.24 -0.59 2.27; Si 2.32 1.37 0.02; Si -2.35 1.36 -0.02; Ta -0.04 -1.45 -2.31; Ta -1.28 0.73 2.35; Si -0.74 -1.92 1.89; Ta 2.43 -1.43 0.03; Si -0.03 -2.84 -0.14; Ta -0.05 2.84 0.01; Ta -2.54 -1.46 0.05; Si 2.22 0.03 -2.12; Si 1.11 1.98 2.16; Si -2.43 -0.01 -2.13"}, "path": {"about": "Energies here are r²SCAN's with the quicker settings, over form A, which is the lowest with the final ones. These hops can be repeated without end, and each round advances the guest by 2.19 Å along [0 0 1] on average.", "forms": {"A": {"energy, eV": 0.0, "form": "The guest is on a site of Si, 0.52 Å from its centre. An atom of Si (2.3 Å from the guest) lies off the sites, 2.19 Å from an atom of Si."}, "B": {"energy, eV": 0.46, "form": "The guest is on a site of Si, 0.55 Å from its centre. An atom of Si (2.3 Å from the guest) lies off the sites, 2.18 Å from an atom of Si."}, "C": {"energy, eV": 0.28, "form": "The guest is on a site of Si, 0.2 Å from its centre. An atom of Si (4.0 Å from the guest) lies off the sites, 2.21 Å from an atom of Si."}, "D": {"energy, eV": 0.53, "form": "The guest is on a site of Si, 0.11 Å from its centre. Empty or shared site: Si (3.4 Å from the guest). An atom of Si (2.6 Å from the guest) lies off the sites, 2.22 Å from an atom of Si. An atom of Si (4.1 Å from the guest) lies off the sites, 2.21 Å from an atom of Si."}, "E": {"energy, eV": 0.54, "form": "The guest is on a site of Si, 0.51 Å from its centre. Empty or shared site: Si (3.3 Å from the guest). An atom of Si (2.3 Å from the guest) lies off the sites, 2.21 Å from an atom of Si. An atom of Si (3.8 Å from the guest) lies off the sites, 2.21 Å from an atom of Si."}}, "hops": [{"from": "B", "to": "C", "in which": "an atom of Si moves 1.32 Å and an atom of Si moves 1.09 Å", "top, eV": 0.61}, {"from": "C", "to": "D", "in which": "an atom of Si moves 1.44 Å and an atom of Si moves 1.29 Å", "top, eV": 0.8}, {"from": "D", "to": "E", "in which": "an atom of Si moves 1.17 Å and an atom of Si moves 1.04 Å", "top, eV": 0.64}, {"from": "E", "to": "B", "in which": "an atom of Si moves 0.79 Å", "top, eV": 0.53}, {"from": "B", "to": "B", "in which": "the guest moves 1.58 Å, an atom of Si moves 1.36 Å and an atom of Si moves 1.36 Å", "top, eV": 0.71}]}, "run_times": ["r²SCAN relaxation of the perfect supercell, in our DFT code (162 atoms): 145 s on 16 vCPUs (AMD EPYC).", "r²SCAN single points at the full cutoff, on the fine mesh with a search for lower electronic states, and on the coarse mesh, in our DFT code, 9 runs (162 to 163 atoms): 306 to 1,236 s each on 32 vCPUs (AMD EPYC, Intel Xeon).", "single points in PBEsol, RPBE, optB86b-vdW, in our DFT code, 2 runs (162 to 163 atoms): 196 to 1,690 s each on 8 vCPUs (AMD EPYC).", "relaxations of a reference crystal or molecule in each functional, in our DFT code, 8 runs (1 to 9 atoms): 5 to 43 s each on 8 vCPUs (AMD EPYC).", "a search for forms and paths with the learned potential PET-OMat-S 1.0, which only proposes structures (163 atoms): 1,202 s on 8 vCPUs (Intel Xeon).", "a stretch of the search for the lowest path, which is many r²SCAN relaxations and elastic bands, in our DFT code, 7 runs (163 atoms): 1,371 to 4,164 s each on 16 vCPUs (AMD EPYC, Intel Xeon)."]}